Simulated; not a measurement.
{"material": "Pm-3m VRh₃(110) on F-43m AlSb(110)", "family": "metals on semiconductors and insulators", "design": {"substrate": "AlSb", "film": "VRh3", "fit": 1}, "method": "One abrupt interface between two stoichiometric slabs in vacuum, at 0 K, with the film strained to the substrate. Indices are on the axes of each space group's standard setting. Each crystal was relaxed beforehand in r²SCAN+rVV10 in VASP. The learned potential PET-MAD ranked its faces and endings, and with D3 chose the arrangement, and but for magnetic metals and some other magnets set the film's thinning and inner displacements and each slab's far face, which DFT holds as they are. r²SCAN+rVV10 in our DFT code (PAW, 480 eV, dipole correction) relaxed up to 6 Å on each side of the interface, and the same atoms of each slab alone, for up to three pairs of endings. The values are those of the pair with the highest work of separation less the cost of its two cuts, which is the potential's less what the bare slabs gain in DFT. Band edges are those of the unstrained bulk crystals in HSE06, plus any spin–orbit shift from r²SCAN in VASP, lined up by the atoms' potentials in each slab's middle, and followed to the interface along any field there.", "check_against_measurements": {"summary": "The barriers were compared with published measurements on 249 pairs, whatever face was measured and with a pair's two barriers related by its measured gap, and were 0.45 eV off for electrons and 0.53 for holes (root mean square), with the largest misses on wide gaps. Their differences between two substrates under one metal beat predicting none, though for electrons only narrowly without the gaps of over 5 eV, but those between two metals on one substrate didn't: they were 0.44 eV off against 0.38, though 70% of those measured at 0.2 eV or more had the right sign. The works were compared with those of 62 pairs, mostly from liquid drops on ceramics or glass and then raised by 28% (the median by which the solid metals' calculated surface energies exceed their liquids' measured surface tensions), and were 0.76 J/m² too high on average, most of all on nitrides, SiC and diamond, and their differences were worse than predicting none (1.04 against 0.54 J/m²). The dipole is unchecked. Where two metals' barriers were calculated to differ by 0.65 eV or more, the measured difference was typically a third of that, so a ranking of metals is the calculation's, and may not hold in real contacts. The 25 electron barriers that were calculated at 0.6 eV or less, with 1.5 eV or more for holes, were 0.5 eV too low on average. About a fifth of the library was added after this comparison: most of its magnets, ordered alloys and semimetals, every crystal of over 24 atoms, and those with Pr, Nd or a noble gas. Eleven electron barriers with those metals, seven of them Cr's, were then 0.77 eV off, or 0.43 without Cr on BN, which was 2.2 eV too low. Three more were stopped unfinished.", "properties": {"electron barrier": {"bar": "missed, with an error in a change of substrate of 0.63 eV, against a bar of 0.40 and 1.31 for predicting no change", "least_change_taken_as_resolved": "0.65 eV"}, "hole barrier": {"bar": "missed, with an error in a change of substrate of 0.80 eV, against a bar of 0.40 and 1.71 for predicting no change", "least_change_taken_as_resolved": "0.8 eV"}}, "failed": {"a barrier's change between two metals on one substrate": "an error of 0.44 eV, against a bar of 0.40 and 0.38 for predicting no change", "work of separation": "an error in a change of 1.04 J/m², against a bar of 0.45 and 0.54 for predicting no change"}}, "known_limit": "Against measurements of liquid metals on crystals with a gap, this method's works of separation did worse than predicting no change. They are those of ideal, clean faces, and can be many times the measured ones, above all on diamond, SiC and nitrides. Our DFT code often warns that a k-mesh, which is shifted off Γ, lacks the crystal's symmetry. For 107 bulk crystals with that warning, the HSE06 gaps were within 0.1 eV of VASP's. Its effect on the slabs is untested.", "warnings": ["Nothing tests how far the two crystals would react in time, or whether this interface could be grown. Other faces, endings or oxygen contents can give very different values."], "caution": "Some of these results are doubtful; see the notes after them.", "substrate": {"formula": "AlSb", "space_group": "F-43m", "lattice_lengths_A": [6.165, 6.165, 6.165], "face": "(110)", "cells_in_the_ending": 1, "outer_planes_before_relaxing": "AlSb, AlSb at 2.2 Å", "on_the_relaxed_bare_face": "each element's outermost atom lies at a depth of 0.0 Å for Sb and 0.8 Å for Al", "hse06_gap_eV": 1.55, "r2scan_rvv10_gap_without_spin_orbit_coupling_eV": 1.45, "spin_orbit_coupling_included": true, "bare_ionisation_energy_eV": 5.07, "bare_electron_affinity_eV": 3.51}, "film": {"formula": "VRh3", "space_group": "Pm-3m", "lattice_lengths_A": [3.769, 3.769, 3.769], "face": "(110)", "cells_in_the_ending": 1, "outer_planes_before_relaxing": "Rh, VRh at 1.3 Å, Rh₂ at 2.7 Å (the cut goes through a plane of Rh₂, and leaves it partly filled, with Rh)", "on_the_relaxed_bare_face": "each element's outermost atom lies at a depth of 0.0 Å for Rh and 1.3 Å for V", "note": "The lattice lengths are the unstrained crystal's, and the bare levels the strained film's.", "bare_work_function_eV": 4.16}, "fit": "4 cells of VRh₃(110) on 3 of AlSb(110), with [001] along [1-1-2], in 80.6 Å² and 146 atoms; the film is strained by +0.2% and +0.2% in the plane and +0.1% along its normal", "values": {"electron_barrier_eV": 1.01, "hole_barrier_eV": 0.55, "work_of_separation_J_per_m2": 3.51, "shortest_distance_across_A": 2.33, "interface_dipole_eV": -0.36}, "standard_errors": {}, "definitions": {"electron_barrier_eV": "The substrate's conduction edge less the Fermi level.", "hole_barrier_eV": "The Fermi level less the substrate's valence edge.", "work_of_separation_J_per_m2": "The energy to part the interface into two relaxed slabs, with the film still strained.", "shortest_distance_across_A": "The shortest distance between an atom of the substrate and one of the film.", "interface_dipole_eV": "How far joining raises the film's levels against the substrate's, from where a common vacuum level puts them."}, "search": ["the learned potential PET-MAD, with D3's dispersion, relaxed 32 placings of 3 pairs of endings, and has a work of separation of 3.58 J/m² for this one", "AlSb ends, before relaxing and in one cell of its face, in AlSb, AlSb at 2.2 Å", "VRh₃ ends, before relaxing and in one cell of its face, in Rh, VRh at 1.3 Å, Rh₂ at 2.7 Å (the cut goes through a plane of Rh₂, and leaves it partly filled, with Rh)"], "other_endings": ["in the same DFT with VRh₃ ending in Rh₂, VRh at 1.3 Å, Rh₂ at 2.7 Å, which ranks 0.14 J/m² behind: electron barrier 1.10 eV, hole barrier 0.46 eV, dipole −0.29 eV and work of separation 3.18 J/m², with a bare work function of 4.32 eV for VRh₃ and Rh–Al nearest across (its joined cell's furthest atom, of Al, moved 2.58 Å; less sure, for a rearranged joined cell)", "in the same DFT with VRh₃ ending in VRh, Rh₂ at 1.3 Å, VRh at 2.7 Å, which ranks 0.59 J/m² behind: electron barrier 1.01 eV, hole barrier 0.55 eV, dipole −0.17 eV and work of separation 2.72 J/m², with a bare work function of 4.35 eV for VRh₃ and Rh–Al nearest across (its joined cell's furthest atom, of Al, moved 2.09 Å; less sure, for a rearranged joined cell and the start of a reaction or of mixing)"], "bonding": "shortest distance across 2.33 Å (Rh–Al, the film's atom first); contacts within 1.17 times their covalent radii and 0.7 Å of both atoms' shortest: Rh–Al 18.6 per nm² at 2.33–2.71 Å, Rh–Sb 17.4 per nm² at 2.57–2.99 Å, V–Al 6.2 per nm² at 2.69–2.89 Å, V–Sb 5.0 per nm² at 2.84–3.00 Å", "structure": {"cell_A": [[4.359, 6.165, 0.0], [-8.719, 6.165, 0.0], [0.0, 0.0, 50.4]], "symbols": "Al Sb Al Sb Al Sb Al Sb Al Sb Al Sb Al Sb Al Sb Al Sb Al Sb Al Sb Al Sb Al Sb Al Sb Al Sb Al Sb Al Sb Al Sb Al Sb Al Sb Al Sb Al Sb Al Sb Al Sb Al Sb Al Sb Al Sb Al Sb Al Sb Al Sb Al Sb Al Sb Al Sb Rh V Rh Rh Rh V Rh Rh Rh V Rh Rh Rh V Rh Rh Rh V Rh Rh Rh V Rh Rh Rh V Rh Rh Rh V Rh Rh Rh V Rh Rh Rh V Rh Rh Rh V Rh Rh Rh V Rh Rh Rh V Rh Rh Rh V Rh Rh Rh V Rh Rh Rh V Rh Rh Rh V Rh Rh Rh V Rh Rh Rh V Rh Rh Rh V Rh Rh", "substrate_atoms": 66, "positions_from_the_learned_potential_A": [[-4.37, 6.65, 8.25], [-2.18, 7.9, 7.44], [-2.18, 9.22, 9.77], [-4.36, 10.77, 9.91], [-4.36, 6.19, 12.07], [-2.18, 7.74, 12.02], [-2.18, 9.25, 14.23], [-4.36, 10.79, 14.23], [-4.36, 6.17, 16.41], [-2.18, 7.71, 16.41], [-2.18, 9.25, 18.59], [-4.36, 10.79, 18.59], [-4.36, 6.17, 20.77], [-2.18, 7.71, 20.77], [-2.18, 9.25, 22.95], [-4.36, 10.79, 22.95], [-4.43, 6.07, 25.23], [-2.19, 7.49, 24.98], [-2.24, 9.0, 27.09], [-4.27, 10.62, 26.53], [-5.18, 4.77, 30.04], [-2.62, 7.89, 29.55], [-0.01, 0.49, 8.25], [-6.54, 7.9, 7.44], [-6.54, 9.22, 9.77], [0.0, 4.61, 9.91], [-0.0, 0.02, 12.07], [-6.54, 7.74, 12.02], [-6.54, 9.25, 14.23], [0.0, 4.62, 14.23], [0.0, 0.0, 16.41], [-6.54, 7.71, 16.41], [-6.54, 9.25, 18.59], [0.0, 4.62, 18.59], [-8.72, 6.17, 20.77], [-6.54, 7.71, 20.77], [2.18, 3.08, 22.95], [0.0, 4.62, 22.95], [0.04, 0.26, 24.86], [-6.53, 7.85, 25.24], [2.19, 3.46, 27.53], [-0.1, 5.0, 27.5], [-3.97, 10.98, 29.02], [-5.33, 7.12, 28.29], [-0.01, 6.65, 8.25], [-2.18, 1.73, 7.44], [-2.18, 3.06, 9.77], [-4.36, 4.61, 9.91], [-0.0, 6.19, 12.07], [-2.18, 1.57, 12.02], [-2.18, 3.08, 14.23], [-4.36, 4.62, 14.23], [0.0, 6.17, 16.41], [-2.18, 1.54, 16.41], [-2.18, 3.08, 18.59], [-4.36, 4.62, 18.59], [0.0, 6.17, 20.77], [-2.18, 1.54, 20.77], [-2.18, 3.08, 22.95], [-4.36, 4.62, 22.95], [0.07, 6.16, 25.12], [-2.17, 1.63, 25.2], [-1.89, 3.0, 27.52], [-4.32, 4.2, 27.43], [1.45, 4.82, 30.0], [-0.77, 1.64, 29.64], [-3.26, 3.49, 42.96], [3.8, 5.44, 41.72], [1.63, 6.97, 41.82], [-0.52, 1.56, 40.56], [-2.66, 3.07, 40.48], [1.67, 6.94, 39.25], [-4.88, 11.57, 39.17], [-2.7, 3.1, 37.86], [-0.52, 1.56, 37.88], [-4.88, 11.58, 36.55], [1.66, 6.95, 36.55], [-0.52, 1.55, 35.24], [-2.68, 3.11, 35.2], [1.64, 6.97, 33.9], [-4.87, 11.56, 33.92], [-2.73, 3.13, 32.53], [-0.57, 1.54, 32.61], [3.83, 5.42, 31.43], [1.64, 6.99, 31.19], [-3.08, 3.41, 29.85], [-7.62, 6.58, 42.96], [-0.56, 8.52, 41.72], [-2.73, 10.06, 41.82], [-4.88, 4.64, 40.56], [-7.02, 6.15, 40.48], [-2.68, 10.03, 39.25], [-0.52, 8.49, 39.17], [-7.06, 6.18, 37.86], [-4.88, 4.64, 37.88], [-0.52, 8.49, 36.55], [-2.7, 10.03, 36.55], [-4.87, 4.64, 35.23], [-7.04, 6.18, 35.23], [-2.7, 10.05, 33.89], [-0.51, 8.5, 33.9], [-7.04, 6.19, 32.58], [-4.93, 4.62, 32.55], [-0.46, 8.42, 31.33], [-2.83, 10.04, 31.06], [-7.16, 6.61, 29.99], [-1.08, 6.58, 42.96], [1.62, 2.36, 41.72], [-0.55, 3.89, 41.82], [1.66, 4.64, 40.56], [-0.48, 6.15, 40.48], [-0.51, 3.86, 39.25], [-7.06, 8.49, 39.17], [-0.52, 6.18, 37.86], [1.66, 4.64, 37.88], [-7.06, 8.49, 36.55], [-0.52, 3.87, 36.55], [1.67, 4.64, 35.25], [-0.52, 6.16, 35.2], [-0.53, 3.87, 33.91], [1.65, 2.34, 33.94], [-0.54, 6.19, 32.54], [1.65, 4.68, 32.59], [1.52, 2.4, 31.48], [-0.53, 3.81, 31.23], [-0.7, 6.19, 29.89], [-5.44, 9.66, 42.96], [-2.74, 5.44, 41.72], [-4.91, 6.97, 41.82], [-2.7, 7.72, 40.56], [-4.84, 9.24, 40.48], [-4.86, 6.94, 39.25], [-2.7, 5.41, 39.17], [-4.88, 9.26, 37.86], [-2.7, 7.72, 37.88], [-2.7, 5.41, 36.55], [-4.88, 6.95, 36.55], [-2.69, 7.72, 35.22], [-4.87, 9.25, 35.22], [-4.86, 6.94, 33.89], [-2.73, 5.43, 33.86], [-4.93, 9.25, 32.55], [-2.7, 7.81, 32.59], [-2.66, 5.44, 31.27], [-4.68, 6.95, 31.07], [-5.52, 9.28, 29.84]], "relaxed_positions_A": [[-4.37, 6.65, 8.25], [-2.18, 7.9, 7.44], [-2.18, 9.22, 9.77], [-4.36, 10.77, 9.91], [-4.36, 6.19, 12.07], [-2.18, 7.74, 12.02], [-2.18, 9.25, 14.23], [-4.36, 10.79, 14.23], [-4.36, 6.17, 16.41], [-2.18, 7.71, 16.41], [-2.18, 9.25, 18.59], [-4.36, 10.79, 18.59], [-4.36, 6.17, 20.77], [-2.18, 7.71, 20.77], [-2.18, 9.25, 22.95], [-4.36, 10.79, 22.95], [-4.43, 6.03, 25.26], [-2.19, 7.46, 24.96], [-2.25, 8.92, 27.11], [-4.24, 10.57, 26.49], [-5.17, 4.79, 30.03], [-2.67, 7.92, 29.61], [-0.01, 0.49, 8.25], [-6.54, 7.9, 7.44], [-6.54, 9.22, 9.77], [0.0, 4.61, 9.91], [-0.0, 0.02, 12.07], [-6.54, 7.74, 12.02], [-6.54, 9.25, 14.23], [0.0, 4.62, 14.23], [0.0, 0.0, 16.41], [-6.54, 7.71, 16.41], [-6.54, 9.25, 18.59], [0.0, 4.62, 18.59], [-8.72, 6.17, 20.77], [-6.54, 7.71, 20.77], [2.18, 3.08, 22.95], [0.0, 4.62, 22.95], [0.08, 0.25, 24.87], [-6.5, 7.85, 25.26], [2.21, 3.51, 27.55], [-0.1, 4.99, 27.51], [-3.96, 10.97, 29.0], [-5.39, 7.15, 28.3], [-0.01, 6.65, 8.25], [-2.18, 1.73, 7.44], [-2.18, 3.06, 9.77], [-4.36, 4.61, 9.91], [-0.0, 6.19, 12.07], [-2.18, 1.57, 12.02], [-2.18, 3.08, 14.23], [-4.36, 4.62, 14.23], [0.0, 6.17, 16.41], [-2.18, 1.54, 16.41], [-2.18, 3.08, 18.59], [-4.36, 4.62, 18.59], [0.0, 6.17, 20.77], [-2.18, 1.54, 20.77], [-2.18, 3.08, 22.95], [-4.36, 4.62, 22.95], [0.09, 6.16, 25.12], [-2.15, 1.62, 25.19], [-1.88, 2.99, 27.51], [-4.33, 4.13, 27.43], [1.43, 4.85, 30.02], [-0.78, 1.7, 29.73], [-3.27, 3.52, 42.99], [3.79, 5.47, 41.75], [1.62, 7.0, 41.85], [-0.53, 1.58, 40.59], [-2.67, 3.1, 40.51], [1.67, 6.97, 39.28], [-4.89, 11.6, 39.2], [-2.71, 3.12, 37.89], [-0.53, 1.58, 37.91], [-4.88, 11.6, 36.58], [1.65, 6.98, 36.58], [-0.54, 1.58, 35.27], [-2.7, 3.13, 35.23], [1.63, 6.99, 33.94], [-4.89, 11.6, 33.92], [-2.75, 3.16, 32.52], [-0.57, 1.59, 32.62], [3.82, 5.44, 31.44], [1.63, 7.01, 31.25], [-3.08, 3.38, 29.86], [-7.63, 6.6, 42.99], [-0.57, 8.55, 41.75], [-2.74, 10.08, 41.85], [-4.89, 4.67, 40.59], [-7.03, 6.18, 40.51], [-2.69, 10.05, 39.28], [-0.53, 8.52, 39.2], [-7.07, 6.21, 37.89], [-4.89, 4.66, 37.91], [-0.52, 8.52, 36.58], [-2.7, 10.06, 36.58], [-4.89, 4.67, 35.26], [-7.07, 6.21, 35.26], [-2.71, 10.07, 33.92], [-0.53, 8.53, 33.92], [-7.04, 6.23, 32.58], [-4.94, 4.68, 32.58], [-0.5, 8.45, 31.37], [-2.8, 10.08, 31.13], [-7.21, 6.57, 30.02], [-1.09, 6.6, 42.99], [1.61, 2.38, 41.75], [-0.56, 3.91, 41.85], [1.65, 4.67, 40.59], [-0.49, 6.18, 40.51], [-0.51, 3.89, 39.28], [-7.07, 8.52, 39.2], [-0.53, 6.21, 37.89], [1.65, 4.66, 37.91], [-7.06, 8.52, 36.58], [-0.52, 3.89, 36.58], [1.66, 4.68, 35.27], [-0.54, 6.2, 35.24], [-0.54, 3.9, 33.94], [1.64, 2.36, 33.96], [-0.56, 6.22, 32.54], [1.63, 4.7, 32.62], [1.54, 2.43, 31.49], [-0.54, 3.87, 31.26], [-0.67, 6.26, 29.91], [-5.45, 9.68, 42.99], [-2.75, 5.47, 41.75], [-4.92, 7.0, 41.85], [-2.71, 7.75, 40.59], [-4.85, 9.26, 40.51], [-4.87, 6.97, 39.28], [-2.71, 5.43, 39.2], [-4.89, 9.29, 37.89], [-2.71, 7.75, 37.91], [-2.7, 5.44, 36.58], [-4.88, 6.98, 36.58], [-2.71, 7.75, 35.24], [-4.89, 9.29, 35.25], [-4.88, 6.96, 33.93], [-2.74, 5.45, 33.89], [-4.94, 9.28, 32.54], [-2.73, 7.81, 32.6], [-2.64, 5.44, 31.27], [-4.72, 6.97, 31.08], [-5.52, 9.33, 29.87]], "largest_force_eV_per_A": 0.019}, "notes_on_the_results": {"warnings": ["The joined cell has rearranged, moving an atom of Al in AlSb by 2.0 Å, and another search could end elsewhere.", "The crystals have begun to react or mix, and the values include that. These atoms have lost at least half of their shortest bonds to their own crystal, and are bonded to the other: 1 Al of AlSb (from Sb to Rh).", "Alone, the slab of VRh₃ has rearranged, moving an atom of Rh by 1.8 Å. Its bare levels are that slab's, and the work is measured against it."]}, "run_times": ["structure search with the learned potential PET-MAD and D3 (146 atoms): 290 s on 16 vCPUs (AMD EPYC).", "r²SCAN+rVV10 potentials and edges of a bulk crystal in our DFT code (2 atoms): 8 s on 16 vCPUs (AMD EPYC).", "HSE06 band edges of a bulk crystal in our DFT code (2 atoms): 15 s on 16 vCPUs (AMD EPYC).", "r²SCAN+rVV10 relaxation of a slab in our DFT code, 7 runs (66 to 146 atoms): 46 to 627 s each on 16 vCPUs (AMD EPYC, Intel Xeon).", "r²SCAN+rVV10 single point of a slab in our DFT code, 3 runs (146 atoms): 196 to 417 s each on 60 vCPUs (AMD EPYC, Intel Xeon).", "r²SCAN+rVV10 single point of a slab in our DFT code, 4 runs (66 to 80 atoms): 44 to 186 s each on 16 vCPUs (AMD EPYC, Intel Xeon)."]}